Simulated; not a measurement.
{"material": "I4/mmm Ca₄Bi₂O(001) on Pnna GeAsSe(001)", "family": "junctions of semiconductors and insulators", "design": {"substrate": "GeAsSe", "film": "Ca4Bi2O", "fit": 1}, "method": "One abrupt interface between two stoichiometric slabs in vacuum, at 0 K, with the film strained to the substrate. Indices are on the axes of each space group's standard setting. Each crystal was relaxed beforehand in r²SCAN+rVV10 in VASP. The learned potential PET-MAD ranked its faces and endings, and with D3 chose the arrangement, and but for magnetic metals and some other magnets set the film's thinning and inner displacements and each slab's far face, which DFT holds as they are. r²SCAN+rVV10 in our DFT code (PAW, 480 eV, dipole correction) relaxed up to 6 Å on each side of the interface, and the same atoms of each slab alone, for up to three pairs of endings. The values are those of the pair with the highest work of separation less the cost of its two cuts, which is the potential's less what the bare slabs gain in DFT. Band edges are those of the unstrained bulk crystals in HSE06, plus any spin–orbit shift from r²SCAN in VASP, lined up by the atoms' potentials in each slab's middle, and followed to the interface along any field there.", "check_against_measurements": {"summary": "The valence offsets were compared with published measurements on 103 pairs, whatever face was measured, and the conduction offsets on 40, many of them derived from measured gaps. They were 0.91 and 0.93 eV off (root mean square). Half of the valence offsets were within 0.38 eV, but 19 missed by over 1 eV, and the worst by 3.9 eV. Sorted afterwards, those with a face that is said to be made neutral by a partly filled plane, or with a warning of a field, did no better than predicting no change, and those with a gap of over 6 eV were about 1.2 eV off. The work and the dipole are unchecked. About a fifth of the library was added after this comparison: most of its magnets, ordered alloys and semimetals, every crystal of over 24 atoms, and those with Pr, Nd or a noble gas.", "properties": {"valence offset": {"bar": "missed, with a mean error in a change of 0.92 eV, against a bar of 0.35 and 1.76 for predicting no change", "least_change_taken_as_resolved": "0.95 eV"}, "conduction offset": {"bar": "missed, with a mean error in a change of 0.70 eV, against a bar of 0.35 and 1.42 for predicting no change", "least_change_taken_as_resolved": "0.95 eV"}}}, "known_limit": "Our DFT code often warns that a k-mesh, which is shifted off Γ, lacks the crystal's symmetry. For 107 bulk crystals with that warning, the HSE06 gaps were within 0.1 eV of VASP's. Its effect on the slabs is untested.", "warnings": ["Nothing tests how far the two crystals would react in time, or whether this interface could be grown. Other faces, endings or oxygen contents can give very different values."], "caution": "Some of these results are doubtful; see the notes after them.", "substrate": {"formula": "GeAsSe", "space_group": "Pnna", "lattice_lengths_A": [5.091, 10.189, 11.843], "face": "(001)", "cells_in_the_ending": 1, "outer_planes_before_relaxing": "As₂Se₂, Ge₃ at 1.6 Å, Ge at 1.8 Å", "on_the_relaxed_bare_face": "each element's outermost atom lies at a depth of 0.0 Å for Se, 0.3 Å for As and 1.5 Å for Ge", "hse06_gap_eV": 2.28, "r2scan_rvv10_gap_without_spin_orbit_coupling_eV": 1.83, "spin_orbit_coupling_included": true, "bare_ionisation_energy_eV": 6.04, "bare_electron_affinity_eV": 3.76}, "film": {"formula": "Ca4Bi2O", "space_group": "I4/mmm", "lattice_lengths_A": [4.722, 4.722, 16.466], "face": "(001)", "cells_in_the_ending": 1, "outer_planes_before_relaxing": "Ca, Bi at 0.4 Å, Ca₂O at 2.7 Å", "on_the_relaxed_bare_face": "each element's outermost atom lies at a depth of 0.0 Å for Ca, 0.2 Å for Bi and 2.5 Å for O", "note": "The lattice lengths are the unstrained crystal's, and the bare levels the strained film's.", "hse06_gap_eV": 0.92, "r2scan_rvv10_gap_without_spin_orbit_coupling_eV": 1.15, "spin_orbit_coupling_included": true, "bare_ionisation_energy_eV": 3.32, "bare_electron_affinity_eV": 2.39}, "fit": "5 cells of Ca₄Bi₂O(001) on 2 of GeAsSe(001), with [120] along [100], in 103.7 Å² and 201 atoms; the film is strained by −3.5% and −3.6% in the plane and +2.1% along its normal", "values": {"valence_offset_eV": 2.59, "conduction_offset_eV": 1.24, "work_of_separation_J_per_m2": 0.45, "shortest_distance_across_A": 3.09, "interface_dipole_eV": -0.13, "alignment": "a broken gap (type III), with the lower conduction edge in GeAsSe and the higher valence edge in Ca₄Bi₂O"}, "standard_errors": {"valence_offset_eV": 0.2, "conduction_offset_eV": 0.2, "interface_dipole_eV": 0.2}, "definitions": {"valence_offset_eV": "The film's valence edge less the substrate's.", "conduction_offset_eV": "The film's conduction edge less the substrate's.", "work_of_separation_J_per_m2": "The energy to part the interface into two relaxed slabs, with the film still strained.", "shortest_distance_across_A": "The shortest distance between an atom of the substrate and one of the film.", "interface_dipole_eV": "How far joining raises the film's levels against the substrate's, from where a common vacuum level puts them.", "standard_errors": "Rough allowances for tied endings, a field in a slab, charge in r²SCAN's bands or a semimetal's gap on the k-mesh. They aren't statistical, and leave out the method's own error."}, "search": ["the learned potential PET-MAD, with D3's dispersion, relaxed 32 placings, and has a work of separation of 0.63 J/m² for this one", "GeAsSe ends, before relaxing and in one cell of its face, in As₂Se₂, Ge₃ at 1.6 Å, Ge at 1.8 Å", "Ca₄Bi₂O ends, before relaxing and in one cell of its face, in Ca, Bi at 0.4 Å, Ca₂O at 2.7 Å"], "other_endings": [], "bonding": "shortest distance across 3.09 Å (Ca–Se, the film's atom first); contacts within 1.17 times their covalent radii and 0.7 Å of both atoms' shortest: Ca–Se 5.8 per nm² at 3.09–3.45 Å, Ca–As 2.9 per nm² at 3.25–3.36 Å", "structure": {"cell_A": [[10.182, 0.0, 0.0], [0.0, 10.189, 0.0], [0.0, 0.0, 60.48]], "symbols": "Se Se As As Ge Ge Ge Ge As As Se Se Se Se As As Ge Ge Ge Ge As As Se Se Se Se As As Ge Ge Ge Ge As As Se Se Se Se As As Ge Ge Ge Ge As As Se Se Se Se As As Ge Ge Ge Ge As As Se Se Se Se As As Ge Ge Ge Ge As As Se Se Se Se As As Ge Ge Ge Ge As As Se Se Se Se As As Ge Ge Ge Ge As As Se Se Ca Bi Ca Ca O Bi Ca Ca Bi Ca Ca O Bi Ca Ca Bi Ca Ca O Bi Ca Ca Bi Ca Ca O Bi Ca Ca Bi Ca Ca O Bi Ca Ca Bi Ca Ca O Bi Ca Ca Bi Ca Ca O Bi Ca Ca Bi Ca Ca O Bi Ca Ca Bi Ca Ca O Bi Ca Ca Bi Ca Ca O Bi Ca Ca Bi Ca Ca O Bi Ca Ca Bi Ca Ca O Bi Ca Ca Bi Ca Ca O Bi Ca Ca Bi Ca Ca O Bi Ca Ca Bi Ca Ca O Bi Ca", "substrate_atoms": 96, "positions_from_the_learned_potential_A": [[4.74, 1.58, 7.09], [2.9, 8.61, 7.09], [0.4, 5.96, 7.37], [2.15, 4.23, 7.37], [3.82, 10.19, 8.58], [1.52, 7.64, 8.77], [1.03, 2.56, 8.77], [3.82, 5.1, 8.97], [0.41, 9.31, 10.17], [2.15, 0.88, 10.17], [4.72, 3.49, 10.45], [2.92, 6.7, 10.45], [0.36, 6.69, 13.07], [2.18, 3.5, 13.07], [4.69, 0.87, 13.31], [2.95, 9.32, 13.31], [1.27, 5.09, 14.56], [3.6, 2.55, 14.73], [4.04, 7.64, 14.73], [1.27, 0.0, 14.91], [4.69, 4.22, 16.16], [2.95, 5.97, 16.16], [0.36, 8.6, 16.39], [2.18, 1.59, 16.39], [4.73, 1.59, 18.99], [2.91, 8.6, 18.99], [0.4, 5.97, 19.23], [2.15, 4.22, 19.23], [3.82, 0.0, 20.48], [1.5, 7.64, 20.65], [1.05, 2.55, 20.65], [3.82, 5.09, 20.83], [0.4, 9.32, 22.08], [2.15, 0.87, 22.08], [4.73, 3.5, 22.32], [2.91, 6.69, 22.32], [0.43, 6.63, 24.83], [2.27, 3.52, 25.09], [4.68, 0.95, 25.29], [3.01, 9.29, 25.27], [1.34, 5.19, 26.46], [3.58, 2.53, 26.8], [4.1, 7.71, 26.82], [1.22, 10.16, 26.71], [4.71, 4.25, 28.12], [2.95, 6.01, 28.17], [0.21, 8.51, 28.15], [2.15, 1.39, 28.43], [9.83, 1.58, 7.09], [7.99, 8.61, 7.09], [5.49, 5.96, 7.37], [7.24, 4.23, 7.37], [8.91, 10.19, 8.58], [6.61, 7.64, 8.77], [6.12, 2.56, 8.77], [8.91, 5.1, 8.97], [5.5, 9.31, 10.17], [7.24, 0.88, 10.17], [9.81, 3.49, 10.45], [8.02, 6.7, 10.45], [5.46, 6.69, 13.07], [7.27, 3.5, 13.07], [9.78, 0.87, 13.31], [8.04, 9.32, 13.31], [6.36, 5.09, 14.56], [8.69, 2.55, 14.73], [9.13, 7.64, 14.73], [6.36, 0.0, 14.91], [9.78, 4.22, 16.16], [8.04, 5.97, 16.16], [5.46, 8.6, 16.39], [7.27, 1.59, 16.39], [9.82, 1.59, 18.99], [8.0, 8.6, 18.99], [5.49, 5.97, 19.23], [7.24, 4.22, 19.23], [8.91, 0.0, 20.48], [6.59, 7.64, 20.65], [6.14, 2.55, 20.65], [8.91, 5.09, 20.83], [5.49, 9.32, 22.08], [7.24, 0.87, 22.08], [9.82, 3.5, 22.32], [8.0, 6.69, 22.32], [5.39, 6.74, 25.1], [7.24, 3.62, 24.84], [9.84, 0.88, 25.03], [8.01, 9.38, 25.04], [6.34, 5.07, 26.46], [8.78, 2.65, 26.37], [9.08, 7.6, 26.37], [6.47, 0.09, 26.74], [9.83, 4.24, 27.95], [8.07, 5.98, 27.95], [5.63, 8.77, 28.42], [7.51, 1.73, 28.18], [10.08, 1.9, 53.39], [9.07, 4.96, 53.2], [8.05, 2.92, 50.78], [0.92, 3.94, 50.78], [10.09, 1.9, 50.87], [9.07, 4.95, 48.4], [10.08, 1.9, 47.97], [9.07, 4.96, 45.15], [10.09, 1.9, 44.73], [0.92, 3.94, 42.36], [8.05, 2.92, 42.36], [9.07, 4.95, 42.36], [10.09, 1.9, 39.99], [9.07, 4.95, 39.57], [10.09, 1.9, 36.75], [9.07, 4.96, 36.32], [8.05, 2.9, 33.98], [0.9, 3.91, 33.95], [10.08, 1.89, 34.33], [9.03, 4.94, 31.58], [8.06, 7.99, 30.54], [1.94, 5.98, 53.39], [0.92, 9.03, 53.2], [10.08, 6.99, 50.78], [2.96, 8.01, 50.78], [1.94, 5.98, 50.87], [0.92, 9.03, 48.4], [1.94, 5.97, 47.97], [0.92, 9.03, 45.15], [1.94, 5.97, 44.73], [2.96, 8.01, 42.36], [10.09, 6.99, 42.36], [0.92, 9.03, 42.36], [1.94, 5.97, 39.99], [0.92, 9.03, 39.57], [1.94, 5.97, 36.75], [0.92, 9.03, 36.32], [10.05, 7.02, 33.95], [2.97, 8.05, 33.95], [1.94, 5.98, 33.82], [0.91, 9.1, 31.62], [10.04, 1.94, 30.54], [6.01, 3.94, 53.39], [4.99, 7.0, 53.2], [3.98, 4.96, 50.78], [7.03, 5.97, 50.78], [6.01, 3.94, 50.87], [4.99, 6.99, 48.4], [6.01, 3.94, 47.97], [5.0, 6.99, 45.15], [6.01, 3.94, 44.73], [7.03, 5.97, 42.36], [3.98, 4.95, 42.36], [5.0, 6.99, 42.36], [6.01, 3.94, 39.99], [4.99, 6.99, 39.57], [6.01, 3.94, 36.75], [5.0, 6.99, 36.32], [4.0, 4.95, 33.96], [7.04, 5.97, 33.97], [6.02, 3.93, 34.25], [5.04, 6.98, 31.57], [3.95, 10.07, 30.67], [8.05, 8.01, 53.39], [7.03, 0.88, 53.2], [6.01, 9.03, 50.78], [9.07, 10.05, 50.78], [8.05, 8.01, 50.87], [7.03, 0.88, 48.4], [8.05, 8.01, 47.97], [7.03, 0.88, 45.15], [8.05, 8.01, 44.73], [9.07, 10.05, 42.36], [6.01, 9.03, 42.36], [7.03, 0.88, 42.36], [8.05, 8.01, 39.99], [7.03, 0.88, 39.57], [8.05, 8.01, 36.75], [7.03, 0.88, 36.32], [6.02, 9.02, 33.97], [9.06, 10.05, 33.97], [8.04, 8.01, 34.33], [7.02, 0.83, 31.64], [6.02, 3.87, 30.86], [3.97, 10.05, 53.39], [2.96, 2.92, 53.2], [1.94, 0.88, 50.78], [4.99, 1.9, 50.78], [3.98, 10.05, 50.87], [2.96, 2.92, 48.4], [3.98, 10.05, 47.97], [2.96, 2.92, 45.15], [3.98, 10.05, 44.73], [5.0, 1.9, 42.36], [1.94, 0.88, 42.36], [2.96, 2.92, 42.36], [3.98, 10.05, 39.99], [2.96, 2.92, 39.57], [3.98, 10.05, 36.75], [2.96, 2.92, 36.32], [1.94, 0.89, 33.98], [5.0, 1.88, 33.99], [3.98, 10.05, 34.31], [2.97, 2.91, 31.59], [1.95, 6.01, 31.28]], "relaxed_positions_A": [[4.74, 1.58, 7.09], [2.9, 8.61, 7.09], [0.4, 5.96, 7.37], [2.15, 4.23, 7.37], [3.82, 10.19, 8.58], [1.52, 7.64, 8.77], [1.03, 2.56, 8.77], [3.82, 5.1, 8.97], [0.41, 9.31, 10.17], [2.15, 0.88, 10.17], [4.72, 3.49, 10.45], [2.92, 6.7, 10.45], [0.36, 6.69, 13.07], [2.18, 3.5, 13.07], [4.69, 0.87, 13.31], [2.95, 9.32, 13.31], [1.27, 5.09, 14.56], [3.6, 2.55, 14.73], [4.04, 7.64, 14.73], [1.27, 0.0, 14.91], [4.69, 4.22, 16.16], [2.95, 5.97, 16.16], [0.36, 8.6, 16.39], [2.18, 1.59, 16.39], [4.73, 1.59, 18.99], [2.91, 8.6, 18.99], [0.4, 5.97, 19.23], [2.15, 4.22, 19.23], [3.82, 0.0, 20.48], [1.5, 7.64, 20.65], [1.05, 2.55, 20.65], [3.82, 5.09, 20.83], [0.4, 9.32, 22.08], [2.15, 0.87, 22.08], [4.73, 3.5, 22.32], [2.91, 6.69, 22.32], [0.49, 6.64, 24.82], [2.27, 3.43, 25.14], [4.68, 0.91, 25.36], [3.03, 9.27, 25.35], [1.37, 5.17, 26.45], [3.59, 2.5, 26.89], [4.13, 7.68, 26.87], [1.24, 10.16, 26.81], [4.74, 4.23, 28.22], [2.98, 5.95, 28.2], [0.22, 8.47, 28.19], [2.17, 1.39, 28.55], [9.83, 1.58, 7.09], [7.99, 8.61, 7.09], [5.49, 5.96, 7.37], [7.24, 4.23, 7.37], [8.91, 10.19, 8.58], [6.61, 7.64, 8.77], [6.12, 2.56, 8.77], [8.91, 5.1, 8.97], [5.5, 9.31, 10.17], [7.24, 0.88, 10.17], [9.81, 3.49, 10.45], [8.02, 6.7, 10.45], [5.46, 6.69, 13.07], [7.27, 3.5, 13.07], [9.78, 0.87, 13.31], [8.04, 9.32, 13.31], [6.36, 5.09, 14.56], [8.69, 2.55, 14.73], [9.13, 7.64, 14.73], [6.36, 0.0, 14.91], [9.78, 4.22, 16.16], [8.04, 5.97, 16.16], [5.46, 8.6, 16.39], [7.27, 1.59, 16.39], [9.82, 1.59, 18.99], [8.0, 8.6, 18.99], [5.49, 5.97, 19.23], [7.24, 4.22, 19.23], [8.91, 0.0, 20.48], [6.59, 7.64, 20.65], [6.14, 2.55, 20.65], [8.91, 5.09, 20.83], [5.49, 9.32, 22.08], [7.24, 0.87, 22.08], [9.82, 3.5, 22.32], [8.0, 6.69, 22.32], [5.42, 6.73, 25.12], [7.2, 3.54, 24.82], [9.86, 0.83, 25.07], [8.03, 9.36, 25.08], [6.33, 5.01, 26.46], [8.76, 2.61, 26.37], [9.13, 7.57, 26.37], [6.48, 0.03, 26.83], [9.82, 4.23, 27.92], [8.09, 5.94, 27.92], [5.61, 8.72, 28.53], [7.51, 1.7, 28.21], [10.05, 1.93, 53.33], [9.04, 4.99, 53.14], [8.02, 2.95, 50.72], [0.89, 3.97, 50.72], [10.06, 1.93, 50.81], [9.04, 4.99, 48.34], [10.06, 1.93, 47.91], [9.04, 4.99, 45.09], [10.06, 1.93, 44.67], [0.89, 3.97, 42.3], [8.02, 2.95, 42.3], [9.04, 4.98, 42.3], [10.06, 1.93, 39.93], [9.04, 4.99, 39.51], [10.06, 1.93, 36.69], [9.04, 4.99, 36.26], [8.04, 2.92, 33.91], [0.86, 3.95, 33.9], [10.06, 1.93, 34.24], [9.03, 4.99, 31.49], [8.07, 8.0, 30.58], [1.91, 6.01, 53.33], [0.89, 9.06, 53.14], [10.06, 7.02, 50.72], [2.93, 8.04, 50.72], [1.91, 6.01, 50.81], [0.89, 9.06, 48.34], [1.91, 6.0, 47.91], [0.89, 9.06, 45.09], [1.91, 6.01, 44.67], [2.93, 8.04, 42.3], [10.06, 7.02, 42.3], [0.89, 9.06, 42.3], [1.91, 6.0, 39.93], [0.89, 9.06, 39.51], [1.91, 6.01, 36.69], [0.89, 9.06, 36.26], [10.04, 7.06, 33.91], [2.94, 8.09, 33.91], [1.91, 6.02, 33.71], [0.89, 9.16, 31.54], [9.99, 2.0, 30.59], [5.98, 3.97, 53.33], [4.96, 7.03, 53.14], [3.95, 4.99, 50.72], [7.0, 6.01, 50.72], [5.98, 3.97, 50.81], [4.97, 7.02, 48.34], [5.98, 3.97, 47.91], [4.97, 7.02, 45.09], [5.99, 3.97, 44.67], [7.0, 6.0, 42.3], [3.95, 4.99, 42.3], [4.97, 7.02, 42.3], [5.98, 3.97, 39.93], [4.96, 7.02, 39.51], [5.98, 3.97, 36.69], [4.97, 7.02, 36.26], [3.95, 4.99, 33.9], [7.03, 6.03, 33.9], [5.99, 3.96, 33.72], [5.0, 7.04, 31.49], [3.93, 10.09, 30.72], [8.02, 8.05, 53.33], [7.0, 0.91, 53.14], [5.98, 9.06, 50.72], [9.04, 10.08, 50.72], [8.02, 8.04, 50.81], [7.0, 0.91, 48.34], [8.02, 8.04, 47.91], [7.0, 0.91, 45.09], [8.02, 8.04, 44.67], [9.04, 10.08, 42.3], [5.98, 9.06, 42.3], [7.0, 0.91, 42.3], [8.02, 8.04, 39.93], [7.0, 0.91, 39.51], [8.02, 8.04, 36.69], [7.0, 0.91, 36.26], [6.0, 9.05, 33.93], [9.04, 10.08, 33.93], [8.02, 8.04, 34.24], [7.0, 0.81, 31.54], [5.98, 3.92, 31.25], [3.95, 10.08, 53.33], [2.93, 2.95, 53.14], [1.91, 0.91, 50.72], [4.97, 1.93, 50.72], [3.95, 10.08, 50.81], [2.93, 2.95, 48.34], [3.95, 10.08, 47.91], [2.93, 2.95, 45.09], [3.95, 10.08, 44.67], [4.97, 1.93, 42.3], [1.91, 0.91, 42.3], [2.93, 2.95, 42.3], [3.95, 10.08, 39.93], [2.93, 2.95, 39.51], [3.95, 10.08, 36.69], [2.93, 2.95, 36.26], [1.9, 0.92, 33.93], [4.96, 1.89, 33.91], [3.95, 10.08, 34.2], [2.89, 2.94, 31.5], [1.91, 6.06, 31.27]], "largest_force_eV_per_A": 0.041}, "notes_on_the_results": {"warnings": ["The slab of Ca₄Bi₂O carries a field, by which its levels are put 0.24 eV higher at the interface than in its middle. The values are less sure for that.", "In r²SCAN's narrower gaps the two crystals' bands overlap, so charge that passes between them may make the offsets too small.", "The crystals have begun to react or mix, and the values include that. These atoms have lost at least half of their shortest bonds to their own crystal, and are bonded to the other: 2 Ca of Ca₄Bi₂O (from O to Se)."]}, "run_times": ["structure search with the learned potential PET-MAD and D3 (201 atoms): 311 s on 16 vCPUs (AMD EPYC).", "r²SCAN+rVV10 potentials and edges of a bulk crystal in our DFT code, 2 runs (7 to 24 atoms): 9 to 32 s each on 16 vCPUs (Intel Xeon).", "HSE06 band edges of a bulk crystal in our DFT code (24 atoms): 33 s on 60 vCPUs (Intel Xeon).", "HSE06 band edges of a bulk crystal in our DFT code (7 atoms): 7 s on 16 vCPUs (AMD EPYC).", "r²SCAN+rVV10 relaxation of a slab in our DFT code, 3 runs (96 to 201 atoms): 76 to 2,726 s each on 16 vCPUs (AMD EPYC).", "r²SCAN+rVV10 single point of a slab in our DFT code, 3 runs (96 to 201 atoms): 44 to 467 s each on 16 vCPUs (AMD EPYC)."]}